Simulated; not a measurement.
{"reaction": "IrCl3 + H2O2 → Ir(OOH)Cl2 + HCl", "what": "Protolysis in the gas: the OOH of H2O2 takes the place of Cl on Ir, and that leaves with its H.", "about": "One reaction of two uncharged molecules in the gas. The first is a precursor for atomic layer or chemical vapour deposition, a fragment of one or the product of its earlier exchanges, and the other a co-reactant, etchant, by-product or radical that it may meet. Such reactions run where doses overlap, and are only analogues of those on a surface. The reaction was listed by rule, so the same pair may react faster in another way, and its molecules may never have been made. Each is taken as a monomer, though some, such as BH3 and many of Al's, dimerise. Formulas show which atoms are joined, and no multiple bonds.", "method": {"program": "PySCF 2.15.1, in Gaussian basis sets with density fitting. Elements beyond Kr have scalar-relativistic core potentials, and lighter ones no relativity.", "search": "The learned potential OrbMol-v2 searched each molecule's shapes, conformers and spins. It sought the path from random guesses with the bonds half made, and by drawing the free molecules together, and followed each saddle down on both sides. Isomers of one complex are taken to interconvert freely.", "structures": "The lowest few forms of each molecule and the lowest path's saddles were relaxed in ωB97X-D3(BJ), in def2-TZVP with def2-SVP on C and H. So were that path's intermediates, and the reactants' complex and the deepest one where the potential binds them by over 34 kJ/mol, in one whole spin. That functional also gave the harmonic vibrations (by finite differences), the dipoles, the Mayer bond orders and the Hirshfeld charges, whose free atoms are spherical, spin-restricted Hartree–Fock ones.", "energies": "Single points on those structures in def2-TZVPD, with no counterpoise correction. ωB97M-V is the main method, and each molecule has the spin that is lowest in it. Open shells are unrestricted, and so is a singlet saddle, pair's complex or molecule with a partly filled d shell, where ωB97X-D3(BJ) finds that lower. Those states were tested for stability only in that functional, from which the others start. The d⁰ molecules of Cr, Ru and Os were tested too, unless a doubt says otherwise, but are taken as open shells only where all four functionals prefer that by 8 kJ/mol or more, since exact exchange favours it. Other singlet molecules are restricted and untested. r²SCAN has no exact exchange, and usually puts barriers too low. Spin–orbit coupling is left out, but for the levels of free O, OH and halogen atoms, which are from separate first-order PBE0 runs in our DFT code.", "CCSD(T)": "On restricted Hartree–Fock orbitals with a frozen core, in def2-TZVPP, plus MP2's change on going to def2-QZVPP. It isn't extrapolated to a complete basis. Transition metals' outer s and p shells, and the d shells of Ga to Br and In to I, are correlated in these valence bases with no counterpoise correction, which overbinds their saddles and complexes (by up to 26 kJ/mol, or 39%, in a few tests in MP2).", "thermal_terms": "Ideal gases at 1 bar, of rigid rotors with unscaled harmonic vibrations, each in one conformer. The entropy of modes under about 100 cm⁻¹ is damped by Grimme's formula. All the methods share these terms.", "rates": "Transition-state theory from the free reactants over each saddle, with Eckart's tunnelling. That is in series with their meeting, as hard spheres 5 Å across, and with the products' parting, by detailed balance with such a meeting (or for a single product, with its falling apart at kT/h). They're forward rates, in the limit of high pressure, with any complex in a steady state. An error of 10 kJ/mol changes one eightfold at 300 °C. The shared entropies' error can be tenfold too, and isn't in the spread."}, "known_errors": ["Against measurements on small molecules, ωB97M-V missed three of our five marks. Its reaction enthalpies are off by 7 kJ/mol on average (8%) in 27 cases with no transition metal, which passed, and by 20 (24%) in 14 with one, which missed. Its 16 rates of abstraction are off threefold on average, which passed. Its 12 other rates are off twentyfold, and their changes between like cases by 106%, which missed. The worst are its only two of transition metals: Ti(NMe2)4 with NH3 is ten million times too slow, for no known reason, and Fe(CO)4 with H2, which changes spin, 20,000 times too fast. Its 20 activation energies are off by 7 kJ/mol (42%), which missed. In that order CCSD(T), which lacks that Ti case, is off by 6%, 16%, elevenfold, eightfold and 21%. Four more cases have no calculated rate. Nearly all the rates are of silanes and germanes, and none is of Mo, W, Ru, Rh or Ir, nor of an exchange between centres, a silylation, an addition to an oxo or a transfer of O.", "In 47 random cases with a rate, most of them small, a separate search from other random starts gave one over ten times higher in 1 (2%), by 300,000 times, and over ten times lower in 2.", "DFT refines only the potential's lowest saddle for a stage, unless that fails. "], "molecules": {"IrCl3": {"spin": "triplet", "other_spins_over_it_kJ_mol": {"singlet": {"ωB97M-V": 14.1, "PW6B95-D3(BJ)": 18.3, "PBE0-D3(BJ)": 24.4, "r²SCAN-D4": 32.8}}, "reacting_bonds": ["Ir–Cl 2.18 Å, order 1.14"], "charges_e": ["Ir +0.28"], "dipole_D": 1.08, "symmetry_number": 2}, "H2O2": {"spin": "singlet", "reacting_bonds": ["H–O 0.97 Å, order 0.98"], "dipole_D": 1.85, "symmetry_number": 2}, "Ir(OOH)Cl2": {"spin": "triplet", "other_spins_over_it_kJ_mol": {"singlet": {"ωB97M-V": 1.3, "PBE0-D3(BJ)": -6.2, "r²SCAN-D4": -10.3}}, "reacting_bonds": ["Ir–O 1.92 Å, order 0.82; summed over that group's 2 donor atoms, 1.16"], "charges_e": ["Ir +0.27"], "dipole_D": 3.68, "symmetry_number": 1}, "HCl": {"spin": "singlet", "reacting_bonds": ["H–Cl 1.28 Å, order 0.99"], "dipole_D": 1.26, "symmetry_number": 1}}, "reaction_enthalpy_at_298_K_kJ_mol": {"ωB97M-V": 5.4, "PW6B95-D3(BJ)": 11.0, "PBE0-D3(BJ)": 13.1, "r²SCAN-D4": -1.2, "CCSD(T)": 6.1, "range": "14.3 kJ/mol, of values near zero", "signs": "too near zero to tell"}, "of_which_zero_point_kJ_mol": -8.1, "reaction_entropy_at_298_K_J_mol_K": -21.8, "ωB97M-V_reaction_free_energy_at_1_bar_kJ_mol": {"100 °C": 13.4, "200 °C": 15.2, "300 °C": 16.9, "400 °C": 18.3}, "paths": [{"whole_spin": "triplet", "tries": 272, "path": "The lowest found. A lower one may exist.", "stages": [{"saddle_between": "the reactants' complex and the products' complex, by descents in DFT", "imaginary_mode_cm-1": "644i", "enthalpy_over_the_free_reactants_at_298_K_kJ_mol": {"ωB97M-V": -28.6, "PW6B95-D3(BJ)": -21.3, "PBE0-D3(BJ)": -29.4, "r²SCAN-D4": -44.7, "CCSD(T)": -15.0, "range": "29.7 kJ/mol, 107% of their mean size", "signs": "agree"}, "of_which_zero_point_kJ_mol": -8.0, "entropy_at_298_K_J_mol_K": -167.6, "parting": ["Ir–Cl 2.39 Å, order 0.56", "H–O 1.48 Å, order 0.20"], "forming": ["Ir–O 1.95 Å, order 0.76; summed over that group's 2 donor atoms, 0.83", "H–Cl 1.41 Å, order 0.72"], "charge_on_the_first_reactants_atoms_e": 0.0, "spin_on_them": 1.82, "structure_Å": "Ir 0.00 0.00 0.00; Cl -0.02 2.23 0.07; Cl 2.33 -0.32 0.39; Cl -2.11 -0.14 -0.65; O -0.29 -2.80 -0.97; H -1.21 -2.46 -0.98; O 0.33 -1.92 -0.05; H 1.76 -1.58 0.09"}], "lowest_complexes_found": [{"what": "the reactants' complex", "enthalpy_over_the_free_reactants_at_298_K_kJ_mol": {"ωB97M-V": -111.5, "PBE0-D3(BJ)": -101.0, "r²SCAN-D4": -104.8, "range": "10.5 kJ/mol, 10% of their mean size", "signs": "agree"}, "entropy_at_298_K_J_mol_K": -161.4, "parting": ["Ir–Cl 2.26 Å, order 0.89", "H–O 0.99 Å, order 0.91"], "forming": ["Ir–O 2.09 Å, order 0.41; summed over that group's 2 donor atoms, 0.45", "H–Cl 2.20 Å, order 0.12"], "charge_on_the_first_reactants_atoms_e": -0.2, "spin_on_them": 1.96}]}], "rates": {"°C": [100, 200, 300, 400], "log10_rate_constant_cm3_per_molecule_and_s": {"ωB97M-V": [-11.5, -11.9, -12.2, -12.5], "PW6B95-D3(BJ)": [-12.4, -12.7, -12.9, -13.0], "PBE0-D3(BJ)": [-12.4, -12.1, -12.2, -12.4], "r²SCAN-D4": [-10.4, -10.5, -10.9, -11.3], "CCSD(T)": [-13.1, -13.3, -13.5, -13.5], "range": [2.7, 2.8, 2.6, 2.2]}, "ωB97M-V_log10_chance_per_collision": [-2.1, -2.6, -2.9, -3.2], "ωB97M-V_limited_at_300_°C_by": "a saddle", "ωB97M-V_tunnelling_factor_at_the_highest_saddle": [1.0, 1.0, 1.0, 1.0]}, "doubts": ["An open 5d shell has strong spin–orbit coupling, which is left out, and can move these energies by tens of kJ/mol.", "Some of these results are doubtful; see the notes after them."], "notes_on_the_results": {"doubts": ["CCSD(T) is unsure for Ir(OOH)Cl2, whose T1 diagnostic is 0.050.", "Ir(OOH)Cl2 is lower as a singlet in PBE0-D3(BJ) (6 kJ/mol) and r²SCAN-D4 (10 kJ/mol), but every method's values are for the triplet.", "A complex didn't converge in PW6B95-D3(BJ).", "Its highest saddle lies below the free reactants in electronic energy, where transition-state theory overstates the rate. No barrier was sought on the way into the complex before it."]}, "run_times": ["search over shapes, conformers and spins, with the learned potential OrbMol-v2, 4 runs (2 to 6 atoms): 10 to 46 s each on 4 vCPUs (AMD EPYC, Intel Xeon).", "ωB97X-D3(BJ) relaxations and vibrations, and single points in four functionals, in PySCF, 2 runs (4 to 6 atoms): 2,136 to 2,579 s each on 16 vCPUs (AMD EPYC).", "ωB97X-D3(BJ) relaxations and vibrations, and single points in four functionals, in PySCF, 2 runs (2 to 4 atoms): 8 to 23 s each on 4 vCPUs (AMD EPYC).", "search for a reaction's path, with the learned potential OrbMol-v2, 2 runs (8 atoms): 146 to 272 s each on 16 vCPUs (AMD EPYC, Intel Xeon).", "ωB97X-D3(BJ) saddle search and vibrations, and single points in four functionals, in PySCF (8 atoms): 3,059 s on 8 vCPUs (AMD EPYC).", "ωB97X-D3(BJ) relaxation of a complex, its vibrations, and single points in four functionals, in PySCF (8 atoms): 3,023 s on 8 vCPUs (AMD EPYC).", "CCSD(T) in a triple-zeta basis, and MP2 in that and a quadruple-zeta one, in PySCF, 2 runs (6 to 8 atoms): 3,616 to 7,819 s each on 16 vCPUs (AMD EPYC, Intel Xeon).", "CCSD(T) in a triple-zeta basis, and MP2 in that and a quadruple-zeta one, in PySCF (4 atoms): 628 s on 8 vCPUs (AMD EPYC).", "CCSD(T) in a triple-zeta basis, and MP2 in that and a quadruple-zeta one, in PySCF, 2 runs (2 to 4 atoms): 4 to 10 s each on 4 vCPUs (AMD EPYC)."]}